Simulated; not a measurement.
{"material": "I-42d AgGaS₂(101) on F-43m SiGe(110)", "family": "junctions of semiconductors and insulators", "design": {"substrate": "SiGe", "film": "AgGaS2", "fit": 1}, "method": "One abrupt interface between two stoichiometric slabs in vacuum, at 0 K, with the film strained to the substrate. Indices are on the axes of each space group's standard setting. Each crystal was relaxed beforehand in r²SCAN+rVV10 in VASP. The learned potential PET-MAD ranked its faces and endings, and with D3 chose the arrangement, and but for magnetic metals and some other magnets set the film's thinning and inner displacements and each slab's far face, which DFT holds as they are. r²SCAN+rVV10 in our DFT code (PAW, 480 eV, dipole correction) relaxed up to 6 Å on each side of the interface, and the same atoms of each slab alone, for up to three pairs of endings. The values are those of the pair with the highest work of separation less the cost of its two cuts, which is the potential's less what the bare slabs gain in DFT. Band edges are those of the unstrained bulk crystals in HSE06, plus any spin–orbit shift from r²SCAN in VASP, lined up by the atoms' potentials in each slab's middle, and followed to the interface along any field there.", "check_against_measurements": {"summary": "The valence offsets were compared with published measurements on 103 pairs, whatever face was measured, and the conduction offsets on 40, many of them derived from measured gaps. They were 0.91 and 0.93 eV off (root mean square). Half of the valence offsets were within 0.38 eV, but 19 missed by over 1 eV, and the worst by 3.9 eV. Sorted afterwards, those with a face that is said to be made neutral by a partly filled plane, or with a warning of a field, did no better than predicting no change, and those with a gap of over 6 eV were about 1.2 eV off. The work and the dipole are unchecked. About a fifth of the library was added after this comparison: most of its magnets, ordered alloys and semimetals, every crystal of over 24 atoms, and those with Pr, Nd or a noble gas.", "properties": {"valence offset": {"bar": "missed, with a mean error in a change of 0.92 eV, against a bar of 0.35 and 1.76 for predicting no change", "least_change_taken_as_resolved": "0.95 eV"}, "conduction offset": {"bar": "missed, with a mean error in a change of 0.70 eV, against a bar of 0.35 and 1.42 for predicting no change", "least_change_taken_as_resolved": "0.95 eV"}}}, "known_limit": "Our DFT code often warns that a k-mesh, which is shifted off Γ, lacks the crystal's symmetry. For 107 bulk crystals with that warning, the HSE06 gaps were within 0.1 eV of VASP's. Its effect on the slabs is untested.", "warnings": ["Nothing tests how far the two crystals would react in time, or whether this interface could be grown. Other faces, endings or oxygen contents can give very different values."], "caution": "Some of these results are doubtful; see the notes after them.", "substrate": {"formula": "SiGe", "space_group": "F-43m", "lattice_lengths_A": [5.53, 5.53, 5.53], "face": "(110)", "cells_in_the_ending": 1, "outer_planes_before_relaxing": "SiGe, SiGe at 2.0 Å", "on_the_relaxed_bare_face": "each element's outermost atom lies at a depth of 0.0 Å for Ge and 0.8 Å for Si", "hse06_gap_eV": 1.01, "r2scan_rvv10_gap_without_spin_orbit_coupling_eV": 0.72, "spin_orbit_coupling_included": true, "bare_ionisation_energy_eV": 5.11, "bare_electron_affinity_eV": 4.1}, "film": {"formula": "AgGaS2", "space_group": "I-42d", "lattice_lengths_A": [5.735, 5.735, 10.313], "face": "(101)", "cells_in_the_ending": 1, "outer_planes_before_relaxing": "Ag, S at 0.6 Å, Ag at 1.3 Å, S at 2.1 Å", "on_the_relaxed_bare_face": "each element's outermost atom lies at a depth of 0.0 Å for S, 0.5 Å for Ag and 2.1 Å for Ga", "note": "The lattice lengths are the unstrained crystal's, and the bare levels the strained film's.", "hse06_gap_eV": 2.27, "r2scan_rvv10_gap_without_spin_orbit_coupling_eV": 1.56, "spin_orbit_coupling_included": true, "bare_ionisation_energy_eV": 6.2, "bare_electron_affinity_eV": 3.93}, "fit": "2 cells of AgGaS₂(101) on 3 of SiGe(110), with [010] along [001], in 64.9 Å² and 158 atoms; the film is strained by −0.6% and −3.6% in the plane and +2.5% along its normal", "values": {"valence_offset_eV": -1.14, "conduction_offset_eV": 0.12, "work_of_separation_J_per_m2": 1.34, "shortest_distance_across_A": 2.21, "interface_dipole_eV": -0.05, "alignment": "between types I and II, as the two conduction edges are nearly level"}, "standard_errors": {}, "definitions": {"valence_offset_eV": "The film's valence edge less the substrate's.", "conduction_offset_eV": "The film's conduction edge less the substrate's.", "work_of_separation_J_per_m2": "The energy to part the interface into two relaxed slabs, with the film still strained.", "shortest_distance_across_A": "The shortest distance between an atom of the substrate and one of the film.", "interface_dipole_eV": "How far joining raises the film's levels against the substrate's, from where a common vacuum level puts them."}, "search": ["the learned potential PET-MAD, with D3's dispersion, relaxed 32 placings of 2 pairs of endings, and has a work of separation of 1.38 J/m² for this one", "SiGe ends, before relaxing and in one cell of its face, in SiGe, SiGe at 2.0 Å", "AgGaS₂ ends, before relaxing and in one cell of its face, in Ag, S at 0.6 Å, Ag at 1.3 Å, S at 2.1 Å", "the far face of SiGe, away from the interface, is capped with hydrogen, which the count of atoms includes"], "other_endings": ["in the same DFT with AgGaS₂ ending in S, Ga at 0.4 Å, S at 1.1 Å, Ga at 1.7 Å, which ranks 0.10 J/m² behind: valence offset −1.42 eV, conduction offset −0.16 eV, dipole +0.00 eV and work of separation 1.24 J/m², with a bare ionisation energy of 6.53 eV for AgGaS₂ and S–Si nearest across (its joined cell's furthest atom, of S, moved 0.64 Å; less sure, for states deep in a bare slab's gap)"], "bonding": "shortest distance across 2.21 Å (S–Si, the film's atom first); contacts within 1.17 times their covalent radii and 0.7 Å of both atoms' shortest: S–Si 1.5 per nm² at 2.21 Å, S–Ge 1.5 per nm² at 2.41 Å, Ag–Si 4.6 per nm² at 2.50–2.57 Å, Ag–Ge 4.6 per nm² at 2.54–2.66 Å", "structure": {"cell_A": [[0.0, 5.53, 0.0], [-11.732, 0.0, 0.0], [0.0, 0.0, 64.0]], "symbols": "Ge Si Ge Si Ge Si Ge Si Ge Si Ge Si Ge Si Ge Si Ge Si Ge Si Ge Si Ge Si H H Ge Si Ge Si Ge Si Ge Si Ge Si Ge Si Ge Si Ge Si Ge Si Ge Si Ge Si Ge Si H H Ge Si Ge Si Ge Si Ge Si Ge Si Ge Si Ge Si Ge Si Ge Si Ge Si Ge Si Ge Si H H S Ga S Ga S Ag S Ag S Ga S Ga S Ag S Ag S Ga S Ga S Ag S Ag S Ga S Ga S Ag S Ag S Ga S Ga S Ag S Ag S Ga S Ga S Ag S Ag S Ga S Ga S Ag S Ag S Ga S Ga S Ag S Ag S Ga S Ga S Ag S Ag S Ga S Ga S Ag S Ag", "substrate_atoms": 78, "positions_from_the_learned_potential_A": [[-5.86, 2.75, 8.79], [-3.9, 1.4, 8.78], [-7.81, 0.0, 10.71], [-5.86, 4.15, 10.71], [-5.86, 2.77, 12.67], [-7.82, 1.38, 12.67], [-7.82, 0.0, 14.62], [-5.87, 4.15, 14.62], [-5.87, 2.77, 16.58], [-7.82, 1.38, 16.58], [-7.82, 5.53, 18.53], [-5.87, 4.15, 18.53], [-5.87, 2.77, 20.49], [-7.82, 1.38, 20.49], [-7.82, 0.0, 22.44], [-5.87, 4.15, 22.44], [-5.87, 2.77, 24.4], [-7.82, 1.38, 24.4], [-7.84, 5.53, 26.32], [-5.88, 4.16, 26.35], [-5.91, 2.78, 28.29], [-7.84, 1.38, 28.26], [-7.72, 0.12, 30.23], [-6.03, 3.96, 30.38], [-5.86, 3.64, 7.54], [-3.9, 0.52, 7.57], [-1.95, 2.75, 8.79], [-11.72, 1.4, 8.78], [-3.9, 0.0, 10.71], [-1.95, 4.15, 10.71], [-1.95, 2.77, 12.67], [-3.91, 1.38, 12.67], [-3.91, 0.0, 14.62], [-1.96, 4.15, 14.62], [-1.96, 2.77, 16.58], [-3.91, 1.38, 16.58], [-3.91, 5.53, 18.53], [-1.96, 4.15, 18.53], [-1.96, 2.77, 20.49], [-3.91, 1.38, 20.49], [-3.91, 0.0, 22.44], [-1.96, 4.15, 22.44], [-1.96, 2.77, 24.4], [-3.91, 1.38, 24.4], [-3.91, 5.53, 26.37], [-1.95, 4.14, 26.36], [-1.94, 2.66, 28.26], [-3.98, 1.39, 28.33], [-3.99, 5.31, 30.13], [-1.86, 4.3, 29.91], [-1.95, 3.64, 7.54], [-11.72, 0.52, 7.57], [-9.77, 2.75, 8.79], [-7.81, 1.4, 8.78], [-11.72, 0.0, 10.71], [-9.77, 4.15, 10.71], [-9.77, 2.77, 12.67], [-11.73, 1.38, 12.67], [0.0, 0.0, 14.62], [-9.78, 4.15, 14.62], [-9.78, 2.77, 16.58], [0.0, 1.38, 16.58], [0.0, 5.53, 18.53], [-9.78, 4.15, 18.53], [-9.78, 2.77, 20.49], [0.0, 1.38, 20.49], [0.0, 0.0, 22.44], [-9.78, 4.15, 22.44], [-9.78, 2.77, 24.4], [0.0, 1.38, 24.4], [-11.72, 5.53, 26.37], [-9.78, 4.13, 26.39], [-9.76, 2.81, 28.41], [-11.68, 1.37, 28.35], [-11.7, 0.13, 30.4], [-9.71, 4.32, 30.37], [-9.77, 3.64, 7.54], [-7.81, 0.52, 7.57], [-8.08, 3.0, 56.46], [-6.42, 2.03, 55.44], [-10.3, 0.22, 55.66], [-8.63, 4.46, 54.85], [-6.79, 0.2, 54.25], [-10.7, 1.5, 53.53], [-9.03, 3.31, 52.88], [-7.19, 1.7, 52.27], [-11.13, 0.32, 51.37], [-9.4, 4.45, 50.96], [-7.6, 0.14, 50.3], [-5.8, 4.45, 49.63], [-9.93, 3.09, 49.22], [-8.05, 1.65, 48.34], [-6.22, 3.28, 47.73], [-10.24, 4.42, 47.12], [-8.36, 0.32, 46.23], [-6.63, 4.45, 45.82], [-10.69, 2.9, 45.16], [-8.9, 1.69, 44.5], [-7.16, 3.09, 44.08], [-11.15, 4.42, 43.2], [-9.31, 0.51, 42.59], [-7.47, 4.42, 41.98], [-11.46, 3.08, 41.09], [-9.72, 1.69, 40.68], [-7.92, 2.9, 40.02], [-6.12, 1.69, 39.36], [-10.26, 0.32, 38.94], [-8.38, 4.42, 38.06], [-6.54, 0.51, 37.45], [-10.54, 1.63, 36.82], [-8.69, 3.13, 35.91], [-6.98, 1.68, 35.54], [-11.01, 0.21, 34.76], [-9.21, 4.49, 34.13], [-7.44, 0.34, 33.78], [-11.63, 1.55, 32.47], [-9.6, 3.18, 32.25], [-7.08, 2.07, 31.8], [-2.22, 0.24, 56.46], [-0.56, 4.8, 55.44], [-4.44, 2.98, 55.66], [-2.76, 1.69, 54.85], [-0.92, 2.97, 54.25], [-4.83, 4.27, 53.53], [-3.16, 0.54, 52.88], [-1.32, 4.47, 52.27], [-5.27, 3.08, 51.37], [-3.53, 1.69, 50.96], [-1.73, 2.9, 50.3], [-11.67, 1.69, 49.63], [-4.07, 0.32, 49.22], [-2.19, 4.42, 48.34], [-0.35, 0.51, 47.73], [-4.38, 1.66, 47.12], [-2.5, 3.08, 46.23], [-0.76, 1.69, 45.82], [-4.83, 0.14, 45.16], [-3.03, 4.45, 44.5], [-1.3, 0.32, 44.08], [-5.28, 1.65, 43.2], [-3.45, 3.28, 42.59], [-1.61, 1.66, 41.98], [-5.59, 0.32, 41.09], [-3.86, 4.45, 40.68], [-2.06, 0.14, 40.02], [-0.26, 4.45, 39.36], [-4.39, 3.09, 38.94], [-2.51, 1.65, 38.06], [-0.67, 3.28, 37.45], [-4.65, 4.49, 36.89], [-2.77, 0.31, 35.95], [-0.99, 4.48, 35.56], [-5.13, 2.92, 34.97], [-3.32, 1.73, 34.26], [-1.49, 3.02, 33.87], [-5.61, 4.14, 32.86], [-4.06, 0.65, 32.37], [-1.78, 4.95, 32.34]], "relaxed_positions_A": [[-5.86, 2.75, 8.79], [-3.9, 1.4, 8.78], [-7.81, 0.0, 10.71], [-5.86, 4.15, 10.71], [-5.86, 2.77, 12.67], [-7.82, 1.38, 12.67], [-7.82, 0.0, 14.62], [-5.87, 4.15, 14.62], [-5.87, 2.77, 16.58], [-7.82, 1.38, 16.58], [-7.82, 5.53, 18.53], [-5.87, 4.15, 18.53], [-5.87, 2.77, 20.49], [-7.82, 1.38, 20.49], [-7.82, 0.0, 22.44], [-5.87, 4.15, 22.44], [-5.87, 2.77, 24.4], [-7.82, 1.38, 24.4], [-7.84, 5.53, 26.32], [-5.88, 4.15, 26.35], [-5.92, 2.79, 28.32], [-7.83, 1.35, 28.26], [-7.73, 0.13, 30.26], [-6.06, 3.96, 30.41], [-5.86, 3.64, 7.54], [-3.9, 0.52, 7.57], [-1.95, 2.75, 8.79], [-11.72, 1.4, 8.78], [-3.9, 0.0, 10.71], [-1.95, 4.15, 10.71], [-1.95, 2.77, 12.67], [-3.91, 1.38, 12.67], [-3.91, 0.0, 14.62], [-1.96, 4.15, 14.62], [-1.96, 2.77, 16.58], [-3.91, 1.38, 16.58], [-3.91, 5.53, 18.53], [-1.96, 4.15, 18.53], [-1.96, 2.77, 20.49], [-3.91, 1.38, 20.49], [-3.91, 0.0, 22.44], [-1.96, 4.15, 22.44], [-1.96, 2.77, 24.4], [-3.91, 1.38, 24.4], [-3.92, 5.52, 26.36], [-1.95, 4.16, 26.34], [-1.95, 2.68, 28.27], [-3.97, 1.41, 28.3], [-4.04, 5.33, 30.12], [-1.87, 4.41, 29.84], [-1.95, 3.64, 7.54], [-11.72, 0.52, 7.57], [-9.77, 2.75, 8.79], [-7.81, 1.4, 8.78], [-11.72, 0.0, 10.71], [-9.77, 4.15, 10.71], [-9.77, 2.77, 12.67], [-11.73, 1.38, 12.67], [0.0, 0.0, 14.62], [-9.78, 4.15, 14.62], [-9.78, 2.77, 16.58], [0.0, 1.38, 16.58], [0.0, 5.53, 18.53], [-9.78, 4.15, 18.53], [-9.78, 2.77, 20.49], [0.0, 1.38, 20.49], [0.0, 0.0, 22.44], [-9.78, 4.15, 22.44], [-9.78, 2.77, 24.4], [0.0, 1.38, 24.4], [-11.71, 5.53, 26.38], [-9.78, 4.12, 26.4], [-9.74, 2.8, 28.43], [-11.7, 1.38, 28.35], [-11.65, 0.14, 30.44], [-9.68, 4.31, 30.36], [-9.77, 3.64, 7.54], [-7.81, 0.52, 7.57], [-8.1, 3.02, 56.47], [-6.44, 2.05, 55.45], [-10.32, 0.24, 55.67], [-8.65, 4.48, 54.86], [-6.8, 0.22, 54.26], [-10.71, 1.52, 53.54], [-9.05, 3.33, 52.89], [-7.21, 1.72, 52.27], [-11.15, 0.34, 51.38], [-9.42, 4.47, 50.96], [-7.62, 0.16, 50.3], [-5.82, 4.47, 49.64], [-9.95, 3.11, 49.23], [-8.07, 1.68, 48.34], [-6.23, 3.3, 47.73], [-10.26, 4.44, 47.13], [-8.38, 0.34, 46.24], [-6.65, 4.47, 45.83], [-10.71, 2.92, 45.17], [-8.91, 1.71, 44.5], [-7.18, 3.11, 44.09], [-11.17, 4.44, 43.21], [-9.33, 0.53, 42.6], [-7.49, 4.44, 41.99], [-11.48, 3.1, 41.1], [-9.74, 1.71, 40.69], [-7.94, 2.92, 40.03], [-6.14, 1.71, 39.37], [-10.28, 0.34, 38.95], [-8.4, 4.44, 38.07], [-6.56, 0.53, 37.46], [-10.56, 1.65, 36.82], [-8.71, 3.14, 35.92], [-6.98, 1.71, 35.55], [-11.02, 0.21, 34.77], [-9.19, 4.52, 34.15], [-7.42, 0.36, 33.81], [-11.53, 1.59, 32.52], [-9.57, 3.2, 32.27], [-7.08, 2.06, 31.79], [-2.24, 0.26, 56.47], [-0.58, 4.82, 55.45], [-4.46, 3.0, 55.67], [-2.78, 1.71, 54.86], [-0.94, 2.99, 54.26], [-4.85, 4.29, 53.54], [-3.18, 0.56, 52.89], [-1.34, 4.49, 52.27], [-5.29, 3.1, 51.38], [-3.55, 1.71, 50.96], [-1.75, 2.92, 50.3], [-11.68, 1.71, 49.64], [-4.09, 0.34, 49.23], [-2.2, 4.44, 48.34], [-0.37, 0.53, 47.73], [-4.4, 1.68, 47.13], [-2.51, 3.1, 46.24], [-0.78, 1.71, 45.83], [-4.85, 0.16, 45.17], [-3.05, 4.47, 44.5], [-1.31, 0.34, 44.09], [-5.3, 1.68, 43.21], [-3.46, 3.3, 42.6], [-1.62, 1.68, 41.99], [-5.61, 0.34, 41.1], [-3.88, 4.47, 40.69], [-2.08, 0.16, 40.03], [-0.28, 4.47, 39.37], [-4.41, 3.11, 38.95], [-2.53, 1.68, 38.07], [-0.69, 3.3, 37.46], [-4.64, 4.55, 36.92], [-2.76, 0.35, 35.93], [-1.01, 4.48, 35.55], [-5.13, 2.95, 35.02], [-3.36, 1.76, 34.24], [-1.52, 3.04, 33.83], [-5.61, 4.09, 32.87], [-4.03, 0.57, 32.41], [-1.67, 5.02, 32.33]], "largest_force_eV_per_A": 0.029}, "notes_on_the_results": {"warnings": ["Alone, the slab of SiGe has states deep in its gap, as a face that isn't fully reconstructed does. Its bare levels, the dipole and the work may therefore be far from a real surface's, and so may the line-up where the crystals hardly bond."]}, "run_times": ["structure search with the learned potential PET-MAD and D3 (158 atoms): 258 s on 16 vCPUs (AMD EPYC).", "r²SCAN+rVV10 potentials and edges of a bulk crystal in our DFT code, 2 runs (2 to 8 atoms): 3 to 6 s each on 16 vCPUs (AMD EPYC).", "HSE06 band edges of a bulk crystal in our DFT code, 2 runs (2 to 8 atoms): 4 to 11 s each on 16 vCPUs (AMD EPYC).", "r²SCAN+rVV10 relaxation of a slab in our DFT code, 5 runs (78 to 158 atoms): 88 to 1,562 s each on 16 vCPUs (AMD EPYC, Intel Xeon).", "r²SCAN+rVV10 single point of a slab in our DFT code, 5 runs (78 to 158 atoms): 29 to 239 s each on 16 vCPUs (AMD EPYC, Intel Xeon)."]}